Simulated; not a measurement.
{"property": "local vibrational modes of a defect", "host": "wurtzite GaN", "formula": "GaN", "defect": "Fe on a site of Ga paired with Mg on a site of Ga", "symbol": "Fe_Ga–Mg_Ga", "charge": "0", "space_group_of_the_host": "P6_3mc", "series": ["Local modes of Mg on a site of Ga paired with another defect, in wurtzite GaN", "Local modes of Fe_Ga–Mg_Ga in wurtzite GaN, by charge", "Local modes of Fe_Ga–Mg_Ga(0) across hosts"], "method": "Every value is calculated by DFT, and not measured, in the plane-wave PAW program VASP 6.6.1, and is in the meta-GGA r²SCAN unless it's under another method's name. The cell has 72 sites, on the lattice of r²SCAN in our DFT code, with one mean-value k-point, a cutoff of 500 eV and the PAW files Fe_pv, Ga_d_GW, Mg and N_GW_new. Each run began with a rough one in PBEsol. The form and spin that it starts from were the lowest at this charge in HSE06, in a search of many sites, shapes and spins in our DFT code, on an earlier build, in which this charge is stable for some Fermi levels. That leaves out states whose carrier spreads into the host's bands. Such a search misses a lower form in about 4% of cases. r²SCAN relaxed that start, and moved the light atom (Mg#1) by ±0.02 Å along three axes. The other force constants began as the perfect supercell's in r²SCAN, with guessed springs for new bonds. Those that a local mode needs were then calculated, by further moves along it, until at least 95% of it lay along calculated moves. That analysis is by our own code. To compare methods, the screened hybrid HSE06 and the GGAs PBEsol and RPBE were each set to relax the defect in that cell, and to move it there along the highest of those modes, up to three (only the highest of a degenerate set), allowing for a small change in their shape. All keep that one lattice. Each method's own would change its values. There is no dispersion term, spin–orbit coupling, temperature or zero-point expansion of the lattice.", "lab_check": "For modes of heavier atoms, r²SCAN passed a check against 45 measured lines in semiconductors, with none in an oxide. It found no mode for one. Its harmonic values of the rest were 2.0% off on average and 9% at worst, and its changes between defects in one host were 8% off, with the right sign in 269 of the 270 that were over 3%. HSE06 was about 2% off, and PBEsol and RPBE 3 to 4% too low. Over both H and heavier atoms, 45 isotope shifts were 4.6% off. Most of the measured lines were read in abstracts, reviews and tables, and no mode in a gap of the host's bands was among them.", "known_error": "In 95 defects in oxides, nitrides and other crystals with wide gaps, a cell of about twice this size changed local modes by 0.5% on average and 2.6% at most, but for one that relaxed otherwise. A 2×2×2 k-mesh changed those of about 120 defects by 0.2% on average and 3% at most. Harder PAW files at 950 eV changed 115 defects' modes by 0.5% on average and 7% at most. Moving every atom changed three defects' by at most 0.2%. A mode near a band's edge can count as local in one cell and not in another, and one can be missed if it's weakly localised, above all in a gap, or if it lies mostly on a displaced neighbour. Under 1,000 cm⁻¹ HSE06's values, which come from its forces, are now and then rough. ", "definitions": "A local mode here lies outside the perfect crystal's phonon bands (over 1% above their top, or in a gap and 2.5% clear of them), and has at least 30% of its kinetic energy on the light atoms and their neighbours. The defect's other atoms may have modes of their own, which are given apart, and only where they were calculated and lie over 2% above the bands. The point group is that of the atoms within about 3 Å of the defect, to 0.05 Å. Modes that it makes degenerate are given as one, at their mean, since the cell's shape and its k-points can split them, and can lower the point group too. Wavenumbers are harmonic unless they're called anharmonic, and are for each element's commonest isotope. Whether a mode shows in infrared absorption or Raman scattering isn't calculated. A light atom's force constants and own wavenumbers are with every other atom held, along its three principal axes, and aren't lines of a spectrum. Its quartiles are those of the wavenumbers among which its kinetic energy along that axis is shared once all atoms move. Inside the host's bands these are rough, since they rest mostly on the perfect crystal's force constants, and are no sharp lines. A small v is a vacancy.", "structure_in_r²SCAN": {"shape": "One Fe lies on a 4-fold site of Ga, with 4 N at 1.84 to 1.93 Å. One Mg lies on a 4-fold site of Ga, with 4 N at 2.02 to 2.11 Å. Those two atoms are 3.13 Å apart.", "point_group": "Cs", "atoms_Å": {"Mg#1": "0.000 0.000 0.000", "N#2": "1.668 0.948 -0.622", "N#3": "-1.667 0.948 -0.622", "N#4": "0.003 -0.016 2.042", "N#5": "-0.003 -1.996 -0.695", "Fe#6": "-0.003 -1.848 -2.527", "Ga#7": "-0.002 -1.827 2.643", "N#8": "-0.001 -0.030 -3.180", "Ga#9": "-3.188 0.014 0.045", "Ga#10": "3.190 0.013 0.045"}, "largest_force_left_eV/Å": 0.006}, "electrons_in_r²SCAN": {"net_spin_μB": 4, "moments_in_the_atoms'_spheres_μB": {"Fe#6": 3.38, "N#8": 0.12}, "least_gap_within_one_spin_at_the_k_point_eV": 0.37, "energies_of_other_net_spins_above_it_unrelaxed_eV": {"2 μB": 0.8, "6 μB": 0.84}}, "top_of_the_host's_phonon_bands_in_r²SCAN": "742 cm⁻¹, from the force constants of a perfect cell of 156 sites. Those lack the long-range field of the longest longitudinal optical waves, which may lie higher, or in a gap. Without that field a gap among the optical bands can also close, and a mode in it then isn't listed.", "local_modes": [{"r²SCAN_wavenumber_cm⁻¹": 473, "degeneracy": 1, "lies": "in the gap between the host's phonon bands, from 342 to 538 cm⁻¹", "motion": "It mainly stretches N#5–Mg#1.", "shares_of_its_kinetic_energy": {"N#5": 0.57, "Mg#1": 0.15, "N#8": 0.11}, "moves_for_a_longest_of_1": {"Mg#1": "-0.01 0.38 0.12", "N#2": "0.00 -0.01 -0.06", "N#3": "0.01 0.00 -0.07", "N#4": "0.00 0.01 -0.10", "N#5": "0.03 -0.96 -0.27", "Fe#6": "0.00 0.05 0.05", "N#8": "-0.02 -0.39 -0.20"}, "changes_of_bonds_with_those_moves": {"Mg#1–N#3": -0.13, "Mg#1–N#2": -0.12, "Mg#1–N#4": -0.21, "Mg#1–N#5": 1.4}, "isotopes_in_r²SCAN": [{"change": "²⁶Mg in place of ²⁴Mg at Mg#1", "wavenumber_cm⁻¹": 470, "shift_cm⁻¹": -2.7}, {"change": "¹⁵N in place of ¹⁴N at N#5", "wavenumber_cm⁻¹": 464, "shift_cm⁻¹": -9.3}], "by_method_cm⁻¹": {"r²SCAN": 473, "HSE06": 459, "PBEsol": 454, "RPBE": 474}, "methods'_range_as_%_of_their_mean": 4.2}, {"r²SCAN_wavenumber_cm⁻¹": 371, "degeneracy": 1, "lies": "in the gap between the host's phonon bands, from 342 to 538 cm⁻¹", "shares_of_its_kinetic_energy": {"Mg#1": 0.41, "Ga#10": 0.09, "Ga#9": 0.09, "N#3": 0.04, "N#2": 0.04}, "moves_for_a_longest_of_1": {"Mg#1": "1.00 0.00 0.02", "N#2": "0.32 0.18 -0.12", "N#3": "0.33 -0.18 0.12", "Ga#9": "-0.26 -0.06 0.05", "Ga#10": "-0.26 0.08 -0.05"}, "changes_of_bonds_with_those_moves": {"Mg#1–N#3": 0.44, "Mg#1–N#2": -0.44}, "direction_of_Mg#1's_move": "89° from the c axis", "isotopes_in_r²SCAN": [{"change": "²⁶Mg in place of ²⁴Mg at Mg#1", "wavenumber_cm⁻¹": 365, "shift_cm⁻¹": -6.0}], "by_method_cm⁻¹": {"r²SCAN": 371, "HSE06": 372, "PBEsol": 359, "RPBE": 364}, "methods'_range_as_%_of_their_mean": 3.7}, {"r²SCAN_wavenumber_cm⁻¹": 362, "degeneracy": 1, "lies": "in the gap between the host's phonon bands, from 342 to 538 cm⁻¹", "shares_of_its_kinetic_energy": {"Mg#1": 0.35, "Ga#7": 0.09, "N#4": 0.03}, "moves_for_a_longest_of_1": {"Mg#1": "0.03 0.45 -0.89", "N#2": "0.17 0.10 -0.08", "N#3": "-0.15 0.10 -0.06", "N#4": "0.00 -0.02 -0.35", "N#5": "0.00 0.11 -0.01", "Fe#6": "-0.01 0.08 0.03", "Ga#7": "0.01 -0.22 0.19", "N#8": "0.00 0.08 0.09", "Ga#9": "0.08 0.08 -0.07", "Ga#10": "-0.08 0.08 -0.07"}, "changes_of_bonds_with_those_moves": {"Mg#1–N#3": -0.27, "Mg#1–N#2": -0.3, "Mg#1–N#4": 0.55}, "direction_of_Mg#1's_move": "27° from the c axis", "isotopes_in_r²SCAN": [{"change": "²⁶Mg in place of ²⁴Mg at Mg#1", "wavenumber_cm⁻¹": 358, "shift_cm⁻¹": -4.6}], "by_method_cm⁻¹": {"r²SCAN": 362, "HSE06": 362, "PBEsol": 351, "RPBE": 356}, "methods'_range_as_%_of_their_mean": 3.2}], "light_atoms_in_r²SCAN": [{"atom": "Mg#1", "neighbours_Å": {"N#3": 2.017, "N#2": 2.017, "N#4": 2.042, "N#5": 2.113}, "principal_axes": [{"axis": "-1.00 0.01 -0.01", "force_constant_eV/Å²": 15.0, "own_wavenumber_cm⁻¹": 412, "quartiles_cm⁻¹": [280, 370, 370]}, {"axis": "0.01 0.53 -0.85", "force_constant_eV/Å²": 13.1, "own_wavenumber_cm⁻¹": 385, "quartiles_cm⁻¹": [280, 360, 360]}, {"axis": "0.00 0.85 0.53", "force_constant_eV/Å²": 10.7, "own_wavenumber_cm⁻¹": 348, "quartiles_cm⁻¹": [260, 330, 350]}]}], "bonds_by_method_Å": {"mean from Mg#1 to N#3, N#2 and N#4": {"r²SCAN": 2.025, "HSE06": 2.028, "PBEsol": 2.035, "RPBE": 2.02}}, "host_crystal": {"primitive_cell_Å": ["3.1839 0.0000 0.0000", "-1.5920 2.7574 0.0000", "0.0000 0.0000 5.1846"], "supercell_matrices": {"72 sites": [[-2, 1, 1], [2, -1, 1], [3, 3, 1]]}}, "run_times": ["r²SCAN relaxation, force constants and local modes, in VASP, in the small cell (72 atoms): 5,312 s on 16 vCPUs (AMD EPYC).", "HSE06 relaxation and displacements, in VASP, in the small cell (72 atoms): 13,407 s on 32 vCPUs (Intel Xeon).", "PBEsol relaxation and displacements, in VASP, in the small cell (72 atoms): 1,053 s on 16 vCPUs (AMD EPYC).", "RPBE relaxation and displacements, in VASP, in the small cell (72 atoms): 848 s on 16 vCPUs (AMD EPYC).", "r²SCAN single point at another spin, in VASP, in the small cell, 2 runs (72 atoms): 263 to 298 s each on 16 vCPUs (AMD EPYC)."]}